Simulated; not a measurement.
{"series": "I in silicides, at vacancies", "what_changes": "the host", "about": "These values are gathered from the members' own records, and the series may have further members that aren't given here. A pair of members is compared in the methods that have both. The methods disagree on it if two put it in opposite orders, each by more than any stated margin, and it's otherwise too close to tell if one is within that margin. Signs are counted likewise. A percentage is null where the mean size is within the margin. Agreement between methods doesn't show that they're right.", "quantities": [{"quantity": "the static solution energy from the guest's element, with the removed atom going to its own pure element, in eV", "methods_and_checks": ["The guest's element is taken as I₂ gas, which is not its standard state. Calculated in VASP, in an ideal crystal, at r²SCAN's structures, which began from learned potentials' searches. The other methods are single points. We found no sound measurement for this sort of guest and host, so these values are unchecked."], "members": [{"member": "C49 TiSi₂ (Si site)", "note": "In the lowest interstitial at least one of the host's atoms has left its own site, which may take a high barrier. The values assume that such an atom stays near, though it may go off altogether and leave the guest with a vacancy. Si has 2 kinds of site, and its lowest vacancy found is on the Wyckoff site 4c alone, and on another site 4c with the guest, so the binding energy includes that move. Its own record lists a doubt.", "r²SCAN": 4.23, "r²SCAN+rVV10": 4.04, "PBEsol": 3.85, "RPBE": 4.32}, {"member": "C49 TiSi₂ (Ti site)", "note": "In the lowest interstitial at least one of the host's atoms has left its own site, which may take a high barrier. The values assume that such an atom stays near, though it may go off altogether and leave the guest with a vacancy. That vacancy isn't a plain one: with the guest a host atom takes another element's site. Its own record lists a doubt.", "r²SCAN": 8.49, "r²SCAN+rVV10": 8.28, "PBEsol": 7.54, "RPBE": 7.93}, {"member": "TiSi (Si site)", "note": "In the lowest interstitial at least one of the host's atoms has left its own site, which may take a high barrier. The values assume that such an atom stays near, though it may go off altogether and leave the guest with a vacancy. By the quicker settings, the guest in the undisturbed crystal lies about 2.0 eV higher, and would have a higher solution energy, a stronger binding to vacancies and perhaps a lower barrier, by up to that much. Its own record lists a doubt.", "r²SCAN": 4.44, "r²SCAN+rVV10": 4.22, "PBEsol": 3.88, "RPBE": 4.56}, {"member": "TiSi (Ti site)", "note": "In the lowest interstitial at least one of the host's atoms has left its own site, which may take a high barrier. The values assume that such an atom stays near, though it may go off altogether and leave the guest with a vacancy. By the quicker settings, the guest in the undisturbed crystal lies about 2.0 eV higher, and would have a higher solution energy, a stronger binding to vacancies and perhaps a lower barrier, by up to that much. That vacancy isn't a plain one: with the guest a host atom leaves its site. Its own record lists a doubt.", "r²SCAN": 6.32, "r²SCAN+rVV10": 6.08, "PBEsol": 5.44, "RPBE": 6.06}, {"member": "TiSi₂ (Si site)", "note": "Its own record lists a doubt.", "r²SCAN": 2.63, "r²SCAN+rVV10": 2.4, "PBEsol": 2.22, "RPBE": 2.9}, {"member": "TiSi₂ (Ti site)", "note": "That vacancy isn't a plain one: with the guest a host atom takes another element's site. Its own record lists a doubt.", "r²SCAN": 6.59, "r²SCAN+rVV10": 6.38, "PBEsol": 5.82, "RPBE": 6.41}, {"member": "Ti₅Si₃ (Si site)", "r²SCAN": 2.67, "r²SCAN+rVV10": 2.44, "PBEsol": 2.24, "RPBE": 3.02}, {"member": "Ti₅Si₃ (Ti site)", "note": "Ti has 2 kinds of site, and its lowest vacancy found is on the Wyckoff site 4d alone, and on the site 6g with the guest, so the binding energy includes that move.", "r²SCAN": 3.99, "r²SCAN+rVV10": 3.79, "PBEsol": 3.44, "RPBE": 4.02}, {"member": "CoSi (Co site)", "note": "That vacancy isn't a plain one: with the guest a host atom takes another element's site. Its own record lists a doubt.", "r²SCAN": 9.98, "r²SCAN+rVV10": 9.78, "PBEsol": 9.02, "RPBE": 9.24}, {"member": "CoSi (Si site)", "note": "Its own record lists a doubt.", "r²SCAN": 6.4, "r²SCAN+rVV10": 6.19, "PBEsol": 5.63, "RPBE": 6.11}, {"member": "CoSi₂ (Co site)", "note": "In the lowest interstitial at least one of the host's atoms has left its own site, which may take a high barrier. The values assume that such an atom stays near, though it may go off altogether and leave the guest with a vacancy. Its own record lists a doubt.", "r²SCAN": 5.71, "r²SCAN+rVV10": 5.49, "PBEsol": 5.39, "RPBE": 5.72}, {"member": "CoSi₂ (Si site)", "note": "In the lowest interstitial at least one of the host's atoms has left its own site, which may take a high barrier. The values assume that such an atom stays near, though it may go off altogether and leave the guest with a vacancy. Its own record lists a doubt.", "r²SCAN": 3.93, "r²SCAN+rVV10": 3.7, "PBEsol": 3.45, "RPBE": 3.99}, {"member": "NiSi (Ni site)", "note": "In the lowest interstitial at least one of the host's atoms has left its own site, which may take a high barrier. The values assume that such an atom stays near, though it may go off altogether and leave the guest with a vacancy. That vacancy isn't a plain one: with the guest a host atom takes another element's site. Its own record lists a doubt.", "r²SCAN": 6.77, "r²SCAN+rVV10": 6.56, "PBEsol": 6.11, "RPBE": 6.42}, {"member": "NiSi (Si site)", "note": "In the lowest interstitial at least one of the host's atoms has left its own site, which may take a high barrier. The values assume that such an atom stays near, though it may go off altogether and leave the guest with a vacancy. Its own record lists a doubt.", "r²SCAN": 4.17, "r²SCAN+rVV10": 3.98, "PBEsol": 3.77, "RPBE": 4.13}, {"member": "Ni₂Si (Ni site)", "note": "Ni has 2 kinds of site, and its lowest vacancy found is on the Wyckoff site 4c alone, and on another site 4c with the guest, so the binding energy includes that move. That vacancy isn't a plain one: with the guest a host atom takes another element's site. Its own record lists a doubt.", "r²SCAN": 6.78, "r²SCAN+rVV10": 6.58, "PBEsol": 6.05, "RPBE": 6.46}, {"member": "Ni₂Si (Si site)", "note": "Its own record lists a doubt.", "r²SCAN": 5.13, "r²SCAN+rVV10": 4.95, "PBEsol": 4.69, "RPBE": 4.98}, {"member": "Ni₃Si (Ni site)", "note": "In the lowest interstitial at least one of the host's atoms has left its own site, which may take a high barrier. The values assume that such an atom stays near, though it may go off altogether and leave the guest with a vacancy. That vacancy isn't a plain one: with the guest a host atom takes another element's site. Its own record lists a doubt.", "r²SCAN": 5.07, "PBEsol": 4.46, "RPBE": 4.91}, {"member": "Ni₃Si (Si site)", "note": "In the lowest interstitial at least one of the host's atoms has left its own site, which may take a high barrier. The values assume that such an atom stays near, though it may go off altogether and leave the guest with a vacancy. Its own record lists a doubt.", "r²SCAN": 4.64, "r²SCAN+rVV10": 4.45, "PBEsol": 4.15, "RPBE": 4.54}, {"member": "ZrSi₂ (Si site)", "note": "In the lowest interstitial at least one of the host's atoms has left its own site, which may take a high barrier. The values assume that such an atom stays near, though it may go off altogether and leave the guest with a vacancy. Si has 2 kinds of site, and its lowest vacancy found is on the Wyckoff site 4c alone, and on another site 4c with the guest, so the binding energy includes that move. Its own record lists a doubt.", "r²SCAN": 2.98, "r²SCAN+rVV10": 2.79, "PBEsol": 2.8, "RPBE": 3.25}, {"member": "ZrSi₂ (Zr site)", "note": "In the lowest interstitial at least one of the host's atoms has left its own site, which may take a high barrier. The values assume that such an atom stays near, though it may go off altogether and leave the guest with a vacancy. That vacancy isn't a plain one: with the guest a host atom leaves its site. Its own record lists a doubt.", "r²SCAN": 6.98, "r²SCAN+rVV10": 6.81, "PBEsol": 6.54, "RPBE": 6.79}, {"member": "MoSi₂ (Mo site)", "note": "Its own record lists a doubt.", "r²SCAN": 10.21, "r²SCAN+rVV10": 9.99, "PBEsol": 9.0, "RPBE": 9.53}, {"member": "MoSi₂ (Si site)", "note": "Its own record lists a doubt.", "r²SCAN": 5.37, "r²SCAN+rVV10": 5.13, "PBEsol": 4.72, "RPBE": 5.39}, {"member": "Mo₃Si (Mo site)", "note": "In the lowest interstitial at least one of the host's atoms has left its own site, which may take a high barrier. The values assume that such an atom stays near, though it may go off altogether and leave the guest with a vacancy. That vacancy isn't a plain one: with the guest a host atom takes another element's site. Its own record lists a doubt.", "r²SCAN": 5.95, "r²SCAN+rVV10": 5.7, "PBEsol": 5.21, "RPBE": 5.88}, {"member": "Mo₃Si (Si site)", "note": "In the lowest interstitial at least one of the host's atoms has left its own site, which may take a high barrier. The values assume that such an atom stays near, though it may go off altogether and leave the guest with a vacancy. Its own record lists a doubt.", "r²SCAN": 5.43, "r²SCAN+rVV10": 5.2, "PBEsol": 4.89, "RPBE": 5.51}, {"member": "CsCl-type RuSi (Ru site)", "note": "Its own record lists a doubt.", "r²SCAN": 9.61, "r²SCAN+rVV10": 9.4, "PBEsol": 8.22, "RPBE": 8.66}, {"member": "CsCl-type RuSi (Si site)", "note": "Its own record lists a doubt.", "r²SCAN": 6.48, "r²SCAN+rVV10": 6.27, "PBEsol": 5.65, "RPBE": 6.13}, {"member": "RhSi (Rh site)", "note": "In the lowest interstitial at least one of the host's atoms has left its own site, which may take a high barrier. The values assume that such an atom stays near, though it may go off altogether and leave the guest with a vacancy. That vacancy isn't a plain one: with the guest a host atom takes another element's site. Its own record lists a doubt.", "r²SCAN": 6.2, "r²SCAN+rVV10": 6.0, "PBEsol": 5.74, "RPBE": 6.1}, {"member": "RhSi (Si site)", "note": "In the lowest interstitial at least one of the host's atoms has left its own site, which may take a high barrier. The values assume that such an atom stays near, though it may go off altogether and leave the guest with a vacancy. Its own record lists a doubt.", "r²SCAN": 3.71, "r²SCAN+rVV10": 3.53, "PBEsol": 3.55, "RPBE": 3.91}, {"member": "Pd₂Si (Pd site)", "note": "Pd has 2 kinds of site, and its lowest vacancy found is on the Wyckoff site 3g with or without the guest. That vacancy isn't a plain one: with the guest a host atom leaves its site. Its own record lists a doubt.", "r²SCAN": 3.66, "PBEsol": 3.59, "RPBE": 3.63}, {"member": "Pd₂Si (Si site)", "note": "Si has 2 kinds of site, and its lowest vacancy found is on the Wyckoff site 2c with or without the guest. Its own record lists a doubt.", "r²SCAN": 2.89, "r²SCAN+rVV10": 2.78, "PBEsol": 2.96, "RPBE": 3.06}, {"member": "TaSi₂ (Si site)", "note": "In the lowest interstitial at least one of the host's atoms has left its own site, which may take a high barrier. The values assume that such an atom stays near, though it may go off altogether and leave the guest with a vacancy. Its own record lists a doubt.", "r²SCAN": 4.59, "r²SCAN+rVV10": 4.36, "PBEsol": 4.02, "RPBE": 4.69}, {"member": "TaSi₂ (Ta site)", "note": "In the lowest interstitial at least one of the host's atoms has left its own site, which may take a high barrier. The values assume that such an atom stays near, though it may go off altogether and leave the guest with a vacancy. That vacancy isn't a plain one: with the guest a host atom leaves its site. Its own record lists a doubt.", "r²SCAN": 8.26, "r²SCAN+rVV10": 8.02, "PBEsol": 7.2, "RPBE": 7.84}, {"member": "WSi₂ (Si site)", "note": "In the lowest interstitial at least one of the host's atoms has left its own site, which may take a high barrier. The values assume that such an atom stays near, though it may go off altogether and leave the guest with a vacancy. Its own record lists a doubt.", "r²SCAN": 6.3, "r²SCAN+rVV10": 6.07, "PBEsol": 5.61, "RPBE": 6.24}, {"member": "WSi₂ (W site)", "note": "In the lowest interstitial at least one of the host's atoms has left its own site, which may take a high barrier. The values assume that such an atom stays near, though it may go off altogether and leave the guest with a vacancy. Its own record lists a doubt.", "r²SCAN": 10.13, "r²SCAN+rVV10": 9.9, "PBEsol": 8.9, "RPBE": 9.4}, {"member": "IrSi (Ir site)", "note": "In the lowest interstitial at least one of the host's atoms has left its own site, which may take a high barrier. The values assume that such an atom stays near, though it may go off altogether and leave the guest with a vacancy. Its own record lists a doubt.", "r²SCAN": 5.64, "r²SCAN+rVV10": 5.47, "PBEsol": 5.06, "RPBE": 5.43}, {"member": "IrSi (Si site)", "note": "In the lowest interstitial at least one of the host's atoms has left its own site, which may take a high barrier. The values assume that such an atom stays near, though it may go off altogether and leave the guest with a vacancy. Its own record lists a doubt.", "r²SCAN": 4.11, "r²SCAN+rVV10": 3.93, "PBEsol": 3.85, "RPBE": 4.24}]}, {"quantity": "the static binding energy of an interstitial guest to the vacancy, positive where they attract, in eV", "methods_and_checks": ["Calculated in VASP, in an ideal crystal, at r²SCAN's structures, which began from learned potentials' searches. The other methods are single points. We found no sound measurement for this sort of guest and host, so these values are unchecked."], "members": [{"member": "C49 TiSi₂ (Si site)", "note": "In the lowest interstitial at least one of the host's atoms has left its own site, which may take a high barrier. The values assume that such an atom stays near, though it may go off altogether and leave the guest with a vacancy. Si has 2 kinds of site, and its lowest vacancy found is on the Wyckoff site 4c alone, and on another site 4c with the guest, so the binding energy includes that move. Its own record lists a doubt.", "r²SCAN": 5.19, "r²SCAN+rVV10": 5.32, "PBEsol": 5.58, "RPBE": 4.88}, {"member": "C49 TiSi₂ (Ti site)", "note": "In the lowest interstitial at least one of the host's atoms has left its own site, which may take a high barrier. The values assume that such an atom stays near, though it may go off altogether and leave the guest with a vacancy. That vacancy isn't a plain one: with the guest a host atom takes another element's site. Its own record lists a doubt.", "r²SCAN": 3.16, "r²SCAN+rVV10": 3.27, "PBEsol": 3.68, "RPBE": 3.16}, {"member": "TiSi (Si site)", "note": "In the lowest interstitial at least one of the host's atoms has left its own site, which may take a high barrier. The values assume that such an atom stays near, though it may go off altogether and leave the guest with a vacancy. By the quicker settings, the guest in the undisturbed crystal lies about 2.0 eV higher, and would have a higher solution energy, a stronger binding to vacancies and perhaps a lower barrier, by up to that much. Its own record lists a doubt.", "r²SCAN": 6.68, "r²SCAN+rVV10": 6.79, "PBEsol": 6.49, "RPBE": 6.02}, {"member": "TiSi (Ti site)", "note": "In the lowest interstitial at least one of the host's atoms has left its own site, which may take a high barrier. The values assume that such an atom stays near, though it may go off altogether and leave the guest with a vacancy. By the quicker settings, the guest in the undisturbed crystal lies about 2.0 eV higher, and would have a higher solution energy, a stronger binding to vacancies and perhaps a lower barrier, by up to that much. That vacancy isn't a plain one: with the guest a host atom leaves its site. Its own record lists a doubt.", "r²SCAN": 5.38, "r²SCAN+rVV10": 5.49, "PBEsol": 5.37, "RPBE": 5.06}, {"member": "TiSi₂ (Si site)", "note": "Its own record lists a doubt.", "r²SCAN": 4.66, "r²SCAN+rVV10": 4.81, "PBEsol": 5.16, "RPBE": 4.52}, {"member": "TiSi₂ (Ti site)", "note": "That vacancy isn't a plain one: with the guest a host atom takes another element's site. Its own record lists a doubt.", "r²SCAN": 2.41, "r²SCAN+rVV10": 2.5, "PBEsol": 2.8, "RPBE": 2.47}, {"member": "Ti₅Si₃ (Si site)", "r²SCAN": 3.61, "r²SCAN+rVV10": 3.69, "PBEsol": 3.47, "RPBE": 3.16}, {"member": "Ti₅Si₃ (Ti site)", "note": "Ti has 2 kinds of site, and its lowest vacancy found is on the Wyckoff site 4d alone, and on the site 6g with the guest, so the binding energy includes that move.", "r²SCAN": 1.09, "r²SCAN+rVV10": 1.09, "PBEsol": 1.08, "RPBE": 1.08}, {"member": "CoSi (Co site)", "note": "That vacancy isn't a plain one: with the guest a host atom takes another element's site. Its own record lists a doubt.", "r²SCAN+rVV10": 3.68, "PBEsol": 3.72, "RPBE": 3.27}, {"member": "CoSi (Si site)", "note": "Its own record lists a doubt.", "r²SCAN": 8.62, "r²SCAN+rVV10": 8.84, "PBEsol": 8.63, "RPBE": 7.52}, {"member": "CoSi₂ (Co site)", "note": "In the lowest interstitial at least one of the host's atoms has left its own site, which may take a high barrier. The values assume that such an atom stays near, though it may go off altogether and leave the guest with a vacancy. Its own record lists a doubt.", "r²SCAN": 2.2, "r²SCAN+rVV10": 2.17, "PBEsol": 1.94, "RPBE": 1.91}, {"member": "CoSi₂ (Si site)", "note": "In the lowest interstitial at least one of the host's atoms has left its own site, which may take a high barrier. The values assume that such an atom stays near, though it may go off altogether and leave the guest with a vacancy. Its own record lists a doubt.", "r²SCAN": 4.22, "r²SCAN+rVV10": 4.3, "PBEsol": 4.17, "RPBE": 3.57}, {"member": "NiSi (Ni site)", "note": "In the lowest interstitial at least one of the host's atoms has left its own site, which may take a high barrier. The values assume that such an atom stays near, though it may go off altogether and leave the guest with a vacancy. That vacancy isn't a plain one: with the guest a host atom takes another element's site. Its own record lists a doubt.", "r²SCAN+rVV10": 2.27, "PBEsol": 2.2, "RPBE": 2.05}, {"member": "NiSi (Si site)", "note": "In the lowest interstitial at least one of the host's atoms has left its own site, which may take a high barrier. The values assume that such an atom stays near, though it may go off altogether and leave the guest with a vacancy. Its own record lists a doubt.", "r²SCAN+rVV10": 4.55, "PBEsol": 4.58, "RPBE": 3.95}, {"member": "Ni₂Si (Ni site)", "note": "Ni has 2 kinds of site, and its lowest vacancy found is on the Wyckoff site 4c alone, and on another site 4c with the guest, so the binding energy includes that move. That vacancy isn't a plain one: with the guest a host atom takes another element's site. Its own record lists a doubt.", "r²SCAN+rVV10": 3.13, "PBEsol": 3.17, "RPBE": 2.68}, {"member": "Ni₂Si (Si site)", "note": "Its own record lists a doubt.", "r²SCAN": 5.55, "r²SCAN+rVV10": 5.72, "PBEsol": 5.63, "RPBE": 4.82}, {"member": "Ni₃Si (Ni site)", "note": "In the lowest interstitial at least one of the host's atoms has left its own site, which may take a high barrier. The values assume that such an atom stays near, though it may go off altogether and leave the guest with a vacancy. That vacancy isn't a plain one: with the guest a host atom takes another element's site. Its own record lists a doubt.", "r²SCAN+rVV10": 4.6, "PBEsol": 4.57, "RPBE": 3.73}, {"member": "Ni₃Si (Si site)", "note": "In the lowest interstitial at least one of the host's atoms has left its own site, which may take a high barrier. The values assume that such an atom stays near, though it may go off altogether and leave the guest with a vacancy. Its own record lists a doubt.", "r²SCAN": 6.95, "r²SCAN+rVV10": 7.21, "PBEsol": 7.25, "RPBE": 6.01}, {"member": "ZrSi₂ (Si site)", "note": "In the lowest interstitial at least one of the host's atoms has left its own site, which may take a high barrier. The values assume that such an atom stays near, though it may go off altogether and leave the guest with a vacancy. Si has 2 kinds of site, and its lowest vacancy found is on the Wyckoff site 4c alone, and on another site 4c with the guest, so the binding energy includes that move. Its own record lists a doubt.", "r²SCAN": 3.99, "r²SCAN+rVV10": 4.09, "PBEsol": 4.28, "RPBE": 3.88}, {"member": "ZrSi₂ (Zr site)", "note": "In the lowest interstitial at least one of the host's atoms has left its own site, which may take a high barrier. The values assume that such an atom stays near, though it may go off altogether and leave the guest with a vacancy. That vacancy isn't a plain one: with the guest a host atom leaves its site. Its own record lists a doubt.", "r²SCAN": 2.81, "r²SCAN+rVV10": 2.87, "PBEsol": 2.94, "RPBE": 2.8}, {"member": "MoSi₂ (Mo site)", "note": "Its own record lists a doubt.", "r²SCAN": 4.37, "r²SCAN+rVV10": 4.47, "PBEsol": 4.61, "RPBE": 4.26}, {"member": "MoSi₂ (Si site)", "note": "Its own record lists a doubt.", "r²SCAN": 7.57, "r²SCAN+rVV10": 7.74, "PBEsol": 7.63, "RPBE": 6.92}, {"member": "Mo₃Si (Mo site)", "note": "In the lowest interstitial at least one of the host's atoms has left its own site, which may take a high barrier. The values assume that such an atom stays near, though it may go off altogether and leave the guest with a vacancy. That vacancy isn't a plain one: with the guest a host atom takes another element's site. Its own record lists a doubt.", "r²SCAN": 7.34, "r²SCAN+rVV10": 7.53, "PBEsol": 7.46, "RPBE": 6.79}, {"member": "Mo₃Si (Si site)", "note": "In the lowest interstitial at least one of the host's atoms has left its own site, which may take a high barrier. The values assume that such an atom stays near, though it may go off altogether and leave the guest with a vacancy. Its own record lists a doubt.", "r²SCAN": 9.34, "r²SCAN+rVV10": 9.55, "PBEsol": 9.33, "RPBE": 8.6}, {"member": "CsCl-type RuSi (Ru site)", "note": "Its own record lists a doubt.", "r²SCAN+rVV10": 5.04, "PBEsol": 5.32, "RPBE": 4.79}, {"member": "CsCl-type RuSi (Si site)", "note": "Its own record lists a doubt.", "r²SCAN+rVV10": 6.5, "PBEsol": 6.74, "RPBE": 5.88}, {"member": "RhSi (Rh site)", "note": "In the lowest interstitial at least one of the host's atoms has left its own site, which may take a high barrier. The values assume that such an atom stays near, though it may go off altogether and leave the guest with a vacancy. That vacancy isn't a plain one: with the guest a host atom takes another element's site. Its own record lists a doubt.", "r²SCAN": 2.72, "r²SCAN+rVV10": 2.82, "PBEsol": 2.96, "RPBE": 2.66}, {"member": "RhSi (Si site)", "note": "In the lowest interstitial at least one of the host's atoms has left its own site, which may take a high barrier. The values assume that such an atom stays near, though it may go off altogether and leave the guest with a vacancy. Its own record lists a doubt.", "r²SCAN": 5.3, "r²SCAN+rVV10": 5.48, "PBEsol": 5.55, "RPBE": 4.89}, {"member": "Pd₂Si (Pd site)", "note": "Pd has 2 kinds of site, and its lowest vacancy found is on the Wyckoff site 3g with or without the guest. That vacancy isn't a plain one: with the guest a host atom leaves its site. Its own record lists a doubt.", "r²SCAN+rVV10": 1.6, "PBEsol": 1.6, "RPBE": 1.36}, {"member": "Pd₂Si (Si site)", "note": "Si has 2 kinds of site, and its lowest vacancy found is on the Wyckoff site 2c with or without the guest. Its own record lists a doubt.", "r²SCAN+rVV10": 3.2, "PBEsol": 3.48, "RPBE": 2.58}, {"member": "TaSi₂ (Si site)", "note": "In the lowest interstitial at least one of the host's atoms has left its own site, which may take a high barrier. The values assume that such an atom stays near, though it may go off altogether and leave the guest with a vacancy. Its own record lists a doubt.", "r²SCAN": 5.83, "r²SCAN+rVV10": 5.98, "PBEsol": 6.08, "RPBE": 5.52}, {"member": "TaSi₂ (Ta site)", "note": "In the lowest interstitial at least one of the host's atoms has left its own site, which may take a high barrier. The values assume that such an atom stays near, though it may go off altogether and leave the guest with a vacancy. That vacancy isn't a plain one: with the guest a host atom leaves its site. Its own record lists a doubt.", "r²SCAN": 3.59, "r²SCAN+rVV10": 3.7, "PBEsol": 3.87}, {"member": "WSi₂ (Si site)", "note": "In the lowest interstitial at least one of the host's atoms has left its own site, which may take a high barrier. The values assume that such an atom stays near, though it may go off altogether and leave the guest with a vacancy. Its own record lists a doubt.", "r²SCAN": 7.85, "r²SCAN+rVV10": 8.03, "PBEsol": 7.94, "RPBE": 7.21}, {"member": "WSi₂ (W site)", "note": "In the lowest interstitial at least one of the host's atoms has left its own site, which may take a high barrier. The values assume that such an atom stays near, though it may go off altogether and leave the guest with a vacancy. Its own record lists a doubt.", "r²SCAN": 5.33, "r²SCAN+rVV10": 5.46, "PBEsol": 5.55, "RPBE": 5.15}, {"member": "IrSi (Ir site)", "note": "In the lowest interstitial at least one of the host's atoms has left its own site, which may take a high barrier. The values assume that such an atom stays near, though it may go off altogether and leave the guest with a vacancy. Its own record lists a doubt.", "r²SCAN+rVV10": 2.14, "PBEsol": 2.42, "RPBE": 2.16}, {"member": "IrSi (Si site)", "note": "In the lowest interstitial at least one of the host's atoms has left its own site, which may take a high barrier. The values assume that such an atom stays near, though it may go off altogether and leave the guest with a vacancy. Its own record lists a doubt.", "r²SCAN": 5.25, "r²SCAN+rVV10": 5.4, "PBEsol": 5.46, "RPBE": 4.88}]}]}